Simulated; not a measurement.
{"series": "Guests at the Σ7 (0001) twist boundary of Ru (hcp)", "what_changes": "the guest", "about": "These values are gathered from the members' own records, and the series may have further members that aren't given here. A pair of members is compared in the methods that have both. The methods disagree on it if two put it in opposite orders, each by more than any stated margin, and it's otherwise too close to tell if one is within that margin. Signs are counted likewise. A percentage is null where the mean size is within the margin. Agreement between methods doesn't show that they're right.", "quantities": [{"quantity": "segregation energy, in eV: the guest's lowest form at the boundary less its lowest in the bulk, so negative where it's bound", "methods_and_checks": [{"for": ["H", "B", "C", "N", "O", "F", "Mg", "Al", "Si", "P", "S", "Cl", "Ti", "Ni", "Cu", "Zn", "Ge", "Zr", "Nb", "Mo", "Pd", "Ag", "In", "Sn", "Ta", "W"], "about": "r²SCAN relaxations, from a learned potential's search, with the other methods as single points on those structures, scaled to their own lattices. They're at 0 K, with one guest in a small periodic cell. In our tests on 14 cases in metals, twice the area moved the lowest segregation energy by 0.04 eV on average (6% of the mean size, and at most 0.20 eV), and the change in the work of separation by 0.05 eV on average (5% of the mean size, and at most 0.39 eV). Harder searches on other potentials found a form over 0.05 eV lower, in the bulk or at the boundary, in none of 40 random cases, and on the faces in 1 of 40. This sort missed its lab check, of segregation energies in metals. Differences between guests' enthalpies in one metal were off by 0.43 eV, or 139% of their measured size. The median of three of our higher-energy boundaries stood for a polycrystal. Ours is the lowest site's energy at 0 K, while a measurement is made hot, and averages over many sites."}, {"for": ["Mn", "Co"], "about": "r²SCAN relaxations, from a learned potential's search, with the other methods as single points on those structures, scaled to their own lattices. They're at 0 K, with one guest in a small periodic cell. In our tests on 14 cases in metals, twice the area moved the lowest segregation energy by 0.04 eV on average (6% of the mean size, and at most 0.20 eV), and the change in the work of separation by 0.05 eV on average (5% of the mean size, and at most 0.39 eV). Harder searches on other potentials found a form over 0.05 eV lower, in the bulk or at the boundary, in none of 40 random cases, and on the faces in 1 of 40. This sort missed its lab check, of segregation energies in metals. Differences between guests' enthalpies in one metal were off by 0.43 eV, or 139% of their measured size. The median of three of our higher-energy boundaries stood for a polycrystal. Ours is the lowest site's energy at 0 K, while a measurement is made hot, and averages over many sites."}], "members": [{"member": "H", "r²SCAN": -0.21, "PBEsol": -0.23, "RPBE": -0.2}, {"member": "B", "r²SCAN": -1.34, "PBEsol": -1.35, "RPBE": -1.22}, {"member": "C", "r²SCAN": -1.36, "PBEsol": -1.35, "RPBE": -1.21}, {"member": "N", "r²SCAN": -1.51, "PBEsol": -1.51, "RPBE": -1.38}, {"member": "O", "r²SCAN": -1.23, "PBEsol": -1.31, "RPBE": -1.15}, {"member": "F", "r²SCAN": -1.61, "PBEsol": -1.56, "RPBE": -1.51}, {"member": "Mg"}, {"member": "Al"}, {"member": "Si", "PBEsol": -0.64, "RPBE": -0.6}, {"member": "P", "r²SCAN": -1.13, "PBEsol": -1.08, "RPBE": -1.07}, {"member": "S", "r²SCAN": -1.49, "PBEsol": -1.46, "RPBE": -1.36}, {"member": "Cl", "r²SCAN": -1.3, "PBEsol": -1.25, "RPBE": -1.17}, {"member": "Ti", "r²SCAN": -0.38, "PBEsol": -0.38, "RPBE": -0.34}, {"member": "Mn", "r²SCAN": -0.33, "PBEsol": -0.08, "RPBE": -0.2}, {"member": "Co", "r²SCAN": -0.33, "PBEsol": -0.19, "RPBE": -0.21}, {"member": "Ni", "r²SCAN": -0.38, "PBEsol": -0.39, "RPBE": -0.36}, {"member": "Cu"}, {"member": "Zn"}, {"member": "Ge"}, {"member": "Zr", "r²SCAN": -0.63, "PBEsol": -0.64}, {"member": "Nb", "r²SCAN": -0.35, "PBEsol": -0.35, "RPBE": -0.31}, {"member": "Mo", "r²SCAN": -0.14, "PBEsol": -0.14, "RPBE": -0.12}, {"member": "Pd", "r²SCAN": -0.44, "PBEsol": -0.41, "RPBE": -0.41}, {"member": "Ag"}, {"member": "In"}, {"member": "Sn", "PBEsol": -0.78}, {"member": "Ta", "r²SCAN": -0.34, "PBEsol": -0.35, "RPBE": -0.31}, {"member": "W", "r²SCAN": -0.16, "PBEsol": -0.17, "RPBE": -0.15}]}, {"quantity": "change in the ideal work of separation, in eV for each guest, when the boundary is parted into two free faces, with the guest in its lowest form on or just under either face", "methods_and_checks": [{"for": ["H", "B", "C", "N", "O", "F", "Mg", "Al", "Si", "P", "S", "Cl", "Ti", "Ni", "Cu", "Zn", "Ge", "Zr", "Nb", "Mo", "Pd", "Ag", "In", "Sn", "Ta", "W"], "about": "r²SCAN relaxations, from a learned potential's search, with the other methods as single points on those structures, scaled to their own lattices. They're at 0 K, with one guest in a small periodic cell. In our tests on 14 cases in metals, twice the area moved the lowest segregation energy by 0.04 eV on average (6% of the mean size, and at most 0.20 eV), and the change in the work of separation by 0.05 eV on average (5% of the mean size, and at most 0.39 eV). Harder searches on other potentials found a form over 0.05 eV lower, in the bulk or at the boundary, in none of 40 random cases, and on the faces in 1 of 40. This sort passed its lab check, of the sign of a guest's effect on cohesion in metals. Most of those measurements are loose, and the size of the change is unchecked."}, {"for": ["Mn", "Co"], "about": "r²SCAN relaxations, from a learned potential's search, with the other methods as single points on those structures, scaled to their own lattices. They're at 0 K, with one guest in a small periodic cell. In our tests on 14 cases in metals, twice the area moved the lowest segregation energy by 0.04 eV on average (6% of the mean size, and at most 0.20 eV), and the change in the work of separation by 0.05 eV on average (5% of the mean size, and at most 0.39 eV). Harder searches on other potentials found a form over 0.05 eV lower, in the bulk or at the boundary, in none of 40 random cases, and on the faces in 1 of 40. This sort passed its lab check, of the sign of a guest's effect on cohesion in metals. Most of those measurements are loose, and the size of the change is unchecked."}], "members": [{"member": "H", "r²SCAN": -0.74, "PBEsol": -0.68, "RPBE": -0.69}, {"member": "B", "r²SCAN": 0.18, "PBEsol": 0.25, "RPBE": 0.29}, {"member": "C", "r²SCAN": -0.35, "PBEsol": -0.21, "RPBE": -0.32}, {"member": "N", "r²SCAN": -1.59, "PBEsol": -1.52, "RPBE": -1.64}, {"member": "O", "r²SCAN": -3.05, "PBEsol": -3.12, "RPBE": -3.08}, {"member": "F", "r²SCAN": -3.43, "PBEsol": -3.71, "RPBE": -3.45}, {"member": "Mg", "r²SCAN": -1.04, "PBEsol": -1.14, "RPBE": -0.92}, {"member": "Al", "r²SCAN": -0.54, "PBEsol": -0.6, "RPBE": -0.45}, {"member": "Si", "RPBE": -0.47}, {"member": "P", "r²SCAN": -1.52, "PBEsol": -1.32, "RPBE": -1.42}, {"member": "S", "r²SCAN": -3.31, "PBEsol": -3.12, "RPBE": -3.19}, {"member": "Cl", "r²SCAN": -5.07, "PBEsol": -4.88, "RPBE": -4.89}, {"member": "Ti", "r²SCAN": -0.13, "PBEsol": -0.18, "RPBE": -0.09}, {"member": "Mn", "r²SCAN": -0.36, "PBEsol": -0.02, "RPBE": -0.15}, {"member": "Co", "r²SCAN": -0.08, "PBEsol": 0.05, "RPBE": -0.02}, {"member": "Ni", "r²SCAN": -0.01, "PBEsol": -0.03, "RPBE": -0.05}, {"member": "Cu", "r²SCAN": -0.29, "PBEsol": -0.31, "RPBE": -0.32}, {"member": "Zn", "r²SCAN": -0.69, "PBEsol": -0.73}, {"member": "Ge", "r²SCAN": -1.01, "PBEsol": -1.0, "RPBE": -0.92}, {"member": "Zr", "r²SCAN": -0.85, "PBEsol": -0.91, "RPBE": -0.69}, {"member": "Nb", "r²SCAN": -0.18, "PBEsol": -0.21, "RPBE": -0.09}, {"member": "Mo", "r²SCAN": -0.25, "PBEsol": -0.22, "RPBE": -0.23}, {"member": "Pd", "r²SCAN": -0.41, "PBEsol": -0.41, "RPBE": -0.44}, {"member": "Ag", "r²SCAN": -1.16, "PBEsol": -1.08, "RPBE": -1.39}, {"member": "In", "r²SCAN": -1.72, "PBEsol": -1.76, "RPBE": -1.64}, {"member": "Sn", "r²SCAN": -1.81, "PBEsol": -1.83, "RPBE": -1.67}, {"member": "Ta", "r²SCAN": -0.12, "PBEsol": -0.06, "RPBE": -0.1}, {"member": "W", "r²SCAN": -0.25, "PBEsol": -0.2, "RPBE": -0.22}]}]}